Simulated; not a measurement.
{"formula": "La3PtGa3", "space_group": "C2/m", "property": "plasma frequency and Fermi velocity", "method": {"name": "r²SCAN", "program": "The DFT code and BoltzTraP2 26.3.1", "known_error": "In our tests on 28 metals, its plasma frequencies missed the measured ones by 13% in the median and were mostly too high, most of all in the magnets Fe and FeSn, at 1.7 and 2.6 times the measured."}, "notes": ["BoltzTraP2 interpolated the bands from 1256 irreducible k-points. The sums over the Fermi surface are at 300 K, without spin–orbit coupling. The plasma frequency is Drude's, unscreened. All electrons are taken to have one mean free path λ, which isn't calculated. Correlations that make electrons heavier are left out."], "structure": {"cell": {"a": 11.353, "b": 4.488, "c": 14.775, "beta": 108.69}, "sites": [["La", "4i", 0.0275, 0, 0.3861], ["La", "4i", 0.1085, 0, 0.9203], ["La", "4i", 0.2348, 0, 0.235], ["Pt", "4i", 0.2568, 0, 0.612], ["Ga", "4i", 0.3392, 0, 0.4621], ["Ga", "4i", 0.4011, 0, 0.9256], ["Ga", "4i", 0.4666, 0, 0.7674]], "relaxed_in": "r²SCAN", "starting_structure": "a guess, made by putting other elements into a known structure and scaling its cell"}, "values": {"plasma_frequency_eV": 2.11, "rms_fermi_velocity_1e5_m_per_s": 2.44, "resistivity_times_mean_free_path_1e-16_ohm_m2": 29.7, "lowest_plasma_frequency_eV": 1.8, "highest_plasma_frequency_eV": 2.25, "resistivity_times_mean_free_path_along_best_axis_1e-16_ohm_m2": 26.4, "resistivity_times_mean_free_path_along_worst_axis_1e-16_ohm_m2": 38.2}, "ground_state": {"method": "r²SCAN", "program": "dft", "energy_above_hull_meV_per_atom": 66, "magnetic_order": "none"}, "notes_on_the_results": {"notes": ["The plasma frequency is 2.25 eV normal to the bc plane, 2.24 along b and 1.80 along c, with a root mean square of 2.11. On their own k-mesh, these sums have 0.73 states per eV and atom at the Fermi level.", "The resistivity times λ is 26.4 × 10⁻¹⁶ Ω m² along b, 27.0 normal to the bc plane and 38.2 along c, with a harmonic mean of 29.7."]}, "run_times": {"this_property": ["r²SCAN single point with band energies, 7 runs (14 atoms, 144 k-points): from 21 s (bands at 82 k-points) to 2.1 min (bands at 1,256 k-points) on 16 vCPUs (AMD EPYC), summing to 6.6 min.", "BoltzTraP2, band interpolation and Boltzmann transport, 4 runs (14 atoms, 10 bands): from 2 s (82 irreducible k-points) to 9 s (1,256 irreducible k-points) on 4 vCPUs (AMD EPYC), summing to 18 s.", "Together these used 1.8 vCPU-hours."]}}